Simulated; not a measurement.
{"formula": "FrSeF6", "space_group": "R-3m", "property": "relaxed structure and formation energy", "method": {"name": "r²SCAN", "program": "dft", "known_error": "On oxides and halides in our tests, it missed measured formation enthalpies by 0.07 eV per atom and volumes by 1% on average."}, "notes": ["A learned potential took the relaxation's first steps, and DFT finished it. No distortion of lower symmetry was looked for, except any that an order of spins or orbitals brings, so the crystal may be unstable against one.", "The values with spin–orbit coupling rest on a further run, with no atom moved and the spins started along c. All the others leave it out.", "The hull is built from a list of measured and predicted phases of these elements, in the same method. Most of those were relaxed by a learned potential and then loosely by DFT, which in a few left the potential's cell as it was.", "Our list of phases has no other structure of this formula, so none was compared.", "Nearly all the compounds of Fr from which the hull is built are copies of like elements' compounds, so a missing competing phase is likelier than usual.", "Francium has no stable isotope, so this crystal is radioactive.", "Its gap is called direct or indirect in the zone of the magnetic cell, which is twice as large as the crystal's primitive cell and folds its bands.", "r²SCAN can choose the wrong magnetic order, or give one to a crystal that really has none."], "caution": "Some of these results are doubtful; see the notes after them.", "structure": {"cell": {"a": 8.087, "c": 8.166}, "sites": [["Fr", "3a", 0, 0, 0], ["Se", "3b", 0, 0, 0.5], ["F", "18h", 0.106, 0.894, 0.6308]], "relaxed_in": "r²SCAN", "before_relaxation": {"source": "a guess, made by putting other elements into another crystal's structure, with its cell estimated from like compounds, by learned potentials and a fit to DFT's volumes", "space_group": "R-3m", "cell": {"a": 7.997, "c": 8.059}, "sites": [["Fr", "3a", 0, 0, 0], ["Se", "3b", 0, 0, 0.5], ["F", "18h", 0.1077, 0.8923, 0.6335]]}}, "values": {"formation_energy_eV_per_atom": -2.071, "energy_above_hull_meV_per_atom": 29, "band_gap_eV": 0.77, "gap_is_direct": false, "least_direct_gap_eV": 0.91, "density_g_per_cm3": 4.48, "volume_Å3_per_atom": 19.27, "magnetic_order": "antiferromagnetic", "kind_of_order_is_decided_in_this_method": false, "net_moment_μB_per_formula_unit": 0.0, "formation_energy_with_spin_orbit_eV_per_atom": -2.069, "band_gap_with_spin_orbit_eV": 0.77, "dimensions_of_bonding": 3, "is_polar": false, "nearest_neighbours_Å": {"Se–F": 1.83, "Fr–F": 3.2}, "neighbours": {"Fr": "12 F (6 at 3.20 and 6 at 3.36 Å)", "Se": "6 F at 1.83 Å [SeF₆ octahedron]", "F": "1 Se at 1.83 Å and 2 Fr at 3.20 and 3.36 Å"}, "lowest_mixture_of_other_formulas": [{"formula": "Fr2SeF6", "space_group": "P-3m1", "share_of_atoms": 0.562, "formation_energy_eV_per_atom": -2.365, "structure_is_by_analogy": true}, {"formula": "SeF6", "space_group": "R-3", "share_of_atoms": 0.438, "formation_energy_eV_per_atom": -1.76, "structure_is_by_analogy": true}], "energy_above_that_mixture_meV_per_atom": 29}, "notes_on_the_results": {"notes": ["The formation energy is relative to bcc Fr (a calculated form, as the solid has never been made), trigonal Se and F₂ molecules.", "The relaxed crystal is itself among the listed phases, one built by analogy with a form of CsSeF₆.", "The magnetic order is undecided, since the lowest states are too close to rank with confidence.", "The gap depends on the order: in r²SCAN and on the same k-points, another state, with a net moment of 1.0 μB per formula unit, has a gap that is 0.26 eV narrower.", "Where a spin is spread over several atoms, as here, the gap in r²SCAN was typically about half of HSE06's in our tests."]}, "run_times": {"relaxation_and_ground_state": ["The learned potential PET-MAD, first guess at the structure, which DFT may not use (8 atoms): 15 s on 4 vCPUs (AMD EPYC).", "r²SCAN single point, 6 runs: from 7 s (8 atoms, 128 k-points, light settings) to 25 s (8 atoms, 432 k-points, spin-polarised) on 4 vCPUs (AMD EPYC), summing to 95 s.", "r²SCAN single point, 4 runs (spin-polarised): from 8 s to 25 s (both of those: 16 atoms, 64 k-points, light settings) on 16 vCPUs, summing to 60 s.", "r²SCAN relaxation (8 atoms, 128 k-points, spin-polarised, 5 steps): 34 s on 4 vCPUs (AMD EPYC).", "r²SCAN single point with band energies, 3 runs (16 atoms, spin-polarised): from 7 s (45 k-points, bands at 12 k-points) to 38 s (216 k-points, bands at 135 k-points) on 16 vCPUs (AMD EPYC), summing to 62 s.", "r²SCAN+SOC single point with band energies (16 atoms, 45 k-points, bands at 12 k-points): 1.8 min on 16 vCPUs (AMD EPYC).", "Together these used 71 vCPU-minutes."]}}